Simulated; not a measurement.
{"property": "how strain changes a point defect's energies", "host": "rock-salt MgO", "formula": "MgO", "defect": "Ga on a site of Mg paired with Na on a site of Mg", "symbol": "Ga_Mg–Na_Mg", "method": "Plane-wave PAW DFT, in a supercell of 160 sites with one k-point away from Γ, Gaussian smearing of 0.01 eV and no symmetry, at 0 K and without vibrations, dispersion or spin–orbit coupling. Each charge starts from its own lowest site, structure and spin, which a search of many sites, rebonded shapes and random moves had found in r²SCAN and HSE06, without strain and with an older build. HSE06 relaxed the atoms to 0.005 eV/Å without strain, and to 0.01 at each strain of the series. DD-r²SCAN and r²SCAN each moved the atoms again, without strain. Each method has its own lattice and elastic constants, and its cutoff's middle is 510 eV in HSE06, 570 eV in DD-r²SCAN and 570 eV in r²SCAN. DD-r²SCAN is a dielectric-dependent global hybrid on r²SCAN, whose 33.3% of exact exchange is the inverse of r²SCAN's optical permittivity. G₀W₀ gives only the slope of the host's gap, on r²SCAN's orbitals and lattice and among 6×6×6 k-points. Each relaxed cell was searched for lower electronic states. A strained one starts from the unstrained structure and magnetic order, so another form may come lower under strain. Dipoles come from the stress less the perfect supercell's, averaged over the defect's own symmetry. Charged formation energies have Kumagai and Oba's correction, with r²SCAN's static permittivity and its slope in the strain. Their dipoles take the band edge's own slope, in place of the program's estimated offset.", "known_error": "Against measurements, and as a share of their mean size, HSE06 missed the volumes of 12 dopants in Si, Ge, GaAs and diamond by 20% on average, the pressure shifts of 16 levels in Si, Ge, GaAs and InP by 19%, and the traceless dipoles of 6 defects in Si and diamond by 26%, with every clear sign right. Most of those levels' shifts are largely the band's own. No other host was checked, and so no oxide or nitride.", "definitions": "Strain and stress are positive in tension. The conventional cell's a lies along x and its b in the plane of x and y, and tensors are listed as xx, yy, zz, yz, xz and xy. The elastic dipole is minus the formation energy's slope in the strain, with the atoms' chemical potentials fixed. The relaxation volume is that energy's slope in the pressure, where 1 Å³ is 6.24 meV/GPa. It's the crystal's change of volume at a fixed number of sites. An atom's listed neighbours are only its nearest, and may leave out bonds that are over about a tenth longer. A charged defect's values depend on where its electrons go, and have the Fermi level tied to the valence band's top unless they name the conduction band. Where a strain splits either edge, dipoles and slopes take its mean, while the series takes the highest valence state and the lowest conduction one. Under biaxial strain the crystal is a film on the named plane with a free face, and under uniaxial stress a bar along the named direction with free sides, both by linear elasticity. Slopes are for the printed orientation under each equivalent plane or direction. The series takes at each sign the one that lowers the energy most, as if the defect could turn. Each charge is oriented and turned by itself, so the difference of two charges' printed slopes needn't be a level's.", "notes": ["At the charge -2: In the search this pair lay above its separated parts at every Fermi level, so it isn't bound, and would last only while they can't move."], "host_crystal": {"space_group": "Fm-3m", "a_b_c_Å": {"HSE06": [4.202, 4.202, 4.202], "DD-r²SCAN": [4.166, 4.166, 4.166], "r²SCAN": [4.204, 4.204, 4.204]}, "volume_per_atom_Å3": {"HSE06": 9.27, "DD-r²SCAN": 9.04, "r²SCAN": 9.29}, "bulk_modulus_GPa": {"HSE06": 167, "DD-r²SCAN": 181, "r²SCAN": 167}, "elastic_constants_in_HSE06_GPa": {"C11": 306, "C12": 97, "C44": 155}, "band_gap_eV": {"HSE06": 6.55, "DD-r²SCAN": 8.94, "r²SCAN": 5.69}, "gap_under_pressure_meV_per_GPa": {"HSE06": 64.5, "DD-r²SCAN": 64.7, "r²SCAN": 61.2, "G₀W₀": 73.0}, "dipole_to_add_per_unit_charge_for_the_conduction_band_in_HSE06_eV": [10.8, 10.8, 10.8, 0.0, 0.0, 0.0]}, "states": [{"charge": 0, "net_spin_μB": 0, "structure_in_HSE06": {"point_group_within_0.1_Å": "mm2", "in_words": "One Na has 6 O at 2.20 to 2.22 Å, 11 Mg at 2.93 to 2.97 Å and 1 Ga at 2.96 Å, and lies on a site of Mg, which in the perfect crystal has 6 neighbours at a mean 2.10 Å. One Ga has 6 O at 1.99 to 2.06 Å, and lies on a site of Mg, which in the perfect crystal has 6 neighbours at a mean 2.10 Å.", "nearest_atoms_Å": ["Na 0.00 -1.05 -1.05", "Ga 0.00 1.05 1.05", "O 0.00 1.17 -0.94", "O 0.00 -0.94 1.17", "O 2.03 1.07 1.07", "O -2.03 1.07 1.07", "O 0.00 3.11 1.08", "O 0.00 1.08 3.11", "O 0.00 -1.03 -3.25", "O 0.00 -3.25 -1.03", "O 2.21 -1.03 -1.03", "O -2.21 -1.03 -1.03", "Mg 0.00 -3.12 -3.12", "Mg 2.08 -1.04 -3.12", "Mg 2.08 -3.12 -1.04", "Mg -2.08 -1.04 -3.12", "Mg -2.08 -3.12 -1.04", "Mg 0.00 1.04 -3.15", "Mg 2.11 1.05 -1.05", "Mg 0.00 -3.15 1.04"]}, "Bader_charges_and_volumes_in_HSE06": "Na +0.83 e and 6.2 Å³; Ga +1.96 e and 7.0 Å³; the perfect host's Mg +1.74 e and 4.5 Å³; the perfect host's O -1.74 e and 14.1 Å³", "elastic_dipole_eV": {"HSE06": [3.9, 3.3, 3.3, 0.7, 0.0, 0.0], "DD-r²SCAN": [3.7, 3.2, 3.2, 0.7, 0.0, 0.0], "r²SCAN": [3.8, 3.2, 3.2, 0.6, 0.0, 0.0]}, "relaxation_volume_Å3": {"HSE06": 3.4, "DD-r²SCAN": 3.0, "r²SCAN": 3.3}, "slopes_of_the_formation_energy": {"meV_per_%_of_biaxial_strain": {"(0 0 1), (0 1 0)": {"HSE06": -51, "DD-r²SCAN": -50, "r²SCAN": -50}, "(1 0 0)": {"HSE06": -42, "DD-r²SCAN": -41, "r²SCAN": -41}}, "meV_per_%_of_strain_under_uniaxial_stress": {"[1 1 0], [1 -1 0], [1 0 -1], [1 0 1]": {"HSE06": -24, "DD-r²SCAN": -23, "r²SCAN": -24}, "[0 1 1]": {"HSE06": -27, "DD-r²SCAN": -27, "r²SCAN": -26}, "[0 1 -1]": {"HSE06": -13, "DD-r²SCAN": -12, "r²SCAN": -13}}}}, {"charge": -2, "net_spin_μB": 0, "structure_in_HSE06": {"point_group_within_0.1_Å": "mm2", "in_words": "One Ga has 6 O at 2.27 to 2.37 Å and 1 Na at 2.87 Å, and lies on a site of Mg, which in the perfect crystal has 6 neighbours at a mean 2.10 Å. One Na has 6 O at 2.22 to 2.24 Å, 1 Ga at 2.87 Å and 11 Mg at 2.94 to 3.00 Å, and lies on a site of Mg, which in the perfect crystal has 6 neighbours at a mean 2.10 Å.", "nearest_atoms_Å": ["Ga -1.02 0.00 1.01", "Na 1.02 0.00 -1.01", "O 1.03 2.22 -1.03", "O 1.03 -2.22 -1.03", "O -1.22 0.00 -1.25", "O 1.24 0.00 1.22", "O 1.04 0.00 -3.25", "O 3.26 0.00 -1.03", "O -1.07 -2.31 1.07", "O -1.07 2.31 1.07", "O -1.07 0.00 3.38", "O -3.39 0.00 1.07", "Mg 1.03 2.08 1.06", "Mg -1.06 -2.08 -1.03", "Mg 1.03 -2.08 1.06", "Mg -1.06 2.08 -1.03", "Mg 3.11 2.08 -1.02", "Mg 3.11 -2.08 -1.02", "Mg 1.02 2.08 -3.11", "Mg 1.02 -2.08 -3.11"]}, "Bader_charges_and_volumes_in_HSE06": "Ga +0.76 e and 13.2 Å³; Na +0.83 e and 6.3 Å³", "elastic_dipole_eV": {"HSE06": [22.6, 22.6, 22.6, 0.0, 1.7, 0.0], "DD-r²SCAN": [23.9, 24.0, 23.9, 0.0, 1.9, 0.0], "r²SCAN": [21.9, 21.9, 21.9, 0.0, 1.7, 0.0]}, "relaxation_volume_Å3": {"HSE06": 21.7, "DD-r²SCAN": 21.2, "r²SCAN": 21.0}, "relaxation_volume_with_the_Fermi_level_at_the_conduction_band_Å3": {"HSE06": 1.1, "DD-r²SCAN": 0.5, "r²SCAN": 1.4}, "slopes_of_the_formation_energy": {"meV_per_%_of_biaxial_strain": {"(0 0 1), (0 1 0), (1 0 0)": {"HSE06": -308, "DD-r²SCAN": -335, "r²SCAN": -303}}, "meV_per_%_of_strain_under_uniaxial_stress": {"[1 1 0], [1 -1 0], [0 1 1], [0 1 -1]": {"HSE06": -147, "DD-r²SCAN": -157, "r²SCAN": -144}, "[1 0 -1]": {"HSE06": -129, "DD-r²SCAN": -137, "r²SCAN": -126}, "[1 0 1]": {"HSE06": -164, "DD-r²SCAN": -176, "r²SCAN": -162}}}}], "levels": [{"transition": "(0/-2)", "above_the_valence_band_eV": {"HSE06": 6.06, "DD-r²SCAN": 7.64, "r²SCAN": 5.27}, "growth_of_its_distance_from_the_valence_band_meV_per_GPa": {"HSE06": 57, "DD-r²SCAN": 57, "r²SCAN": 55}, "growth_of_its_distance_from_the_conduction_band_meV_per_GPa": {"HSE06": 7, "DD-r²SCAN": 8, "r²SCAN": 6}}], "agreement_of_the_methods": "Each of the defect's volumes and slopes has 3 methods. Of the 14 that aren't close to zero, they agree on every sign, and their range is a median 8% of the largest size. They agree on the order of the charges' volumes.", "series_in_HSE06": {"hydrostatic_pressure": {"volume_change_%": [-1.5, 0.0, 1.5], "pressure_GPa": [2.59, 0.0, -2.42], "band_gap_eV": [6.718, 6.554, 6.395], "charge_0": {"change_in_formation_energy_meV": [53, 0, -53], "mean_distance_from_Na_to_its_6_nearest_O_Å": [2.199, 2.212, 2.226], "mean_distance_from_Ga_to_its_6_nearest_O_Å": [2.022, 2.029, 2.036]}, "charge_-2": {"change_in_formation_energy_meV": [339, 0, -333], "mean_distance_from_Ga_to_its_6_nearest_O_Å": [2.306, 2.318, 2.33], "mean_distance_from_Na_to_its_6_nearest_O_Å": [2.22, 2.233, 2.247]}, "(0/-2)_above_the_valence_band_eV": [6.198, 6.055, 5.915]}, "biaxial_strain_on_(0 0 1)_unless_another_is_named": {"strain_%": [-2.0, -1.0, 0.0, 1.0, 2.0], "stress_GPa": [-7.76, -3.63, 0.0, 3.2, 6.02], "volume_change_per_unit_strain": 1.36, "band_gap_eV": [6.792, 6.671, 6.554, 6.392, 6.232], "rise_of_the_valence_top_beyond_its_mean_slope_meV": [51, 29, 0, 15, 28], "charge_0": {"plane": ["(1 0 0)", "(1 0 0)", null, "(0 0 1)", "(0 0 1)"], "change_in_formation_energy_meV": [87, 43, 0, -50, -99], "mean_distance_from_Na_to_its_6_nearest_O_Å": [2.189, 2.2, 2.212, 2.224, 2.236], "mean_distance_from_Ga_to_its_6_nearest_O_Å": [2.016, 2.023, 2.029, 2.035, 2.042]}, "charge_-2": {"plane": ["(0 1 0)", "(0 1 0)", null, "(0 0 1)", "(0 0 1)"], "change_in_formation_energy_meV": [524, 252, 0, -330, -649], "mean_distance_from_Ga_to_its_6_nearest_O_Å": [2.296, 2.307, 2.318, 2.329, 2.34], "mean_distance_from_Na_to_its_6_nearest_O_Å": [2.208, 2.221, 2.233, 2.245, 2.258]}, "(0/-2)_above_the_valence_band_eV": [6.274, 6.16, 6.055, 5.916, 5.781]}, "uniaxial_stress_along_[1 1 0]_unless_another_is_named": {"strain_%": [-1.0, 0.0, 1.0], "stress_GPa": [-3.36, 0.0, 3.15], "volume_change_per_unit_strain": 0.65, "band_gap_eV": [6.59, 6.554, 6.438], "rise_of_the_valence_top_beyond_its_mean_slope_meV": [33, 0, 45], "charge_0": {"direction": ["[0 1 -1]", null, "[0 1 1]"], "change_in_formation_energy_meV": [13, 0, -28], "mean_distance_from_Na_to_its_6_nearest_O_Å": [2.207, 2.212, 2.219], "mean_distance_from_Ga_to_its_6_nearest_O_Å": [2.025, 2.029, 2.031]}, "charge_-2": {"direction": ["[1 0 -1]", null, "[1 0 1]"], "change_in_formation_energy_meV": [61, 0, -254], "mean_distance_from_Ga_to_its_6_nearest_O_Å": [2.313, 2.318, 2.324], "mean_distance_from_Na_to_its_6_nearest_O_Å": [2.229, 2.233, 2.241]}, "(0/-2)_above_the_valence_band_eV": [6.08, 6.055, 5.942]}}, "run_times": ["HSE06 relaxation and search for lower states of the perfect supercell, in the DFT code (160 atoms): 27 s on one H100.", "HSE06 relaxation and search for lower states, in the DFT code, 2 runs (160 atoms): 26 to 29 s each on one H100.", "HSE06 relaxations and searches for lower states under strain of the perfect supercell, in the DFT code, 2 runs (160 atoms): 40 to 42 s each on one H100.", "HSE06 relaxations and searches for lower states under strain of the perfect supercell, in the DFT code, 6 runs (160 atoms): 40 to 85 s each on one H200.", "HSE06 relaxations and searches for lower states under strain, in the DFT code, 2 runs (160 atoms): 164 to 170 s each on one H100.", "DD-r²SCAN relaxation and search for lower states of the perfect supercell, in the DFT code (160 atoms): 33 s on one H200.", "DD-r²SCAN relaxation and search for lower states, in the DFT code, 2 runs (160 atoms): 36 to 44 s each on one H100.", "r²SCAN relaxation and search for lower states of the perfect supercell, in the DFT code (160 atoms): 104 s on 8 vCPUs (AMD EPYC).", "r²SCAN relaxation and search for lower states, in the DFT code, 2 runs (160 atoms): 141 to 142 s each on 8 vCPUs (AMD EPYC 9755)."]}